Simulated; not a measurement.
{"property": "segregation of a dopant, solute or vacancy to a planar fault", "host": "Si", "host_structure": "diamond-cubic", "fault": "extrinsic stacking fault on (1 1 1)", "guest": "N on a site of Si, neutral, with its carrier, as in a heavily doped crystal", "series": ["Guests on sites of Si at the extrinsic stacking fault on (1 1 1) in diamond-cubic Si"], "definition": "A segregation energy is that of the cell with the guest at a site, less that with it at the reference, 14.6 Å from the fault's middle. A negative one means that the fault binds the guest. The record is for this charge alone, which needn't be the stable one. The dopant's carrier stays in the cell, at 2.1×10²⁰ per cm³, so a shallow one stands for a heavily doped crystal, and not for a lone neutral dopant.", "method": "r²SCAN, with plane waves and PAW, in a fixed periodic cell of 240 sites, in which the faults lie 31 Å apart and the guest 13.3 Å from its images. The learned potential PET-MAD, which knows no charge, relaxed 24 starts, with the guest or its neighbours pushed off each site. r²SCAN relaxed every atom, from each ideal site, and from six pushes of the guest or a neighbour, shaken and without symmetry. The plane waves faded out smoothly about a cutoff of 510 eV, with Gaussian smearing of 0.05 eV, and energies are taken to zero width. It was relaxed on 3×3×1 k-points, and its energy is on 5×5×2. The DFT code's search for lower electronic states ran on each final structure, and included magnetic ones. HSE06 and PBEsol repeated the main sites as single points on r²SCAN's structures, at 480 and 480 eV. The structures were scaled by 0.998 for PBEsol, which brings the pure host to that functional's own volume. HSE06 took the coarser mesh, and its energies add r²SCAN's change from that to the finer one. There is no spin–orbit coupling, and no vibration or temperature. Neighbours are listed out to 2.88 Å, or to 1.22 times the nearest one's distance if that is more.", "known_errors": "No segregation energy has been checked against a measurement. Wider or longer cells moved ten guests' energies by 0.003 eV (3%) on average, and at most by 0.019. A search with about three times the starts, and harder shakes, changed one of 32 cases drawn at random by over 0.01 eV: an interstitial H, by 0.08. None of those guests had a lone pair.", "segregation_energy_on_the_site_nearest_the_fault's_middle_eV": {"r2SCAN": 0.016, "HSE06": 0.011, "PBEsol": 0.01}, "lowest_site_near_the_fault": {"height_ang": -4.34, "segregation_energy_eV": {"r2SCAN": -0.027, "HSE06": -0.041}}, "sites": [{"height_ang": -1.18, "segregation_energy_eV": {"r2SCAN": 0.016, "HSE06": 0.011, "PBEsol": 0.01}, "r2SCAN": {"without_the_guest": {"stacking": "cubic", "neighbours_ang": "4 Si at 2.357", "bader_charge_e": 0.01}, "neighbours_ang": "3 Si at 1.846", "move_off_the_site_ang": 0.55, "bader_charge_e": -2.26, "moment_muB": 0.07, "segregation_on_the_coarser_mesh_eV": 0.017}}, {"height_ang": -1.96, "segregation_energy_eV": {"r2SCAN": -0.024, "HSE06": -0.037}, "r2SCAN": {"without_the_guest": {"stacking": "hexagonal", "neighbours_ang": "3 Si at 2.358, 1 Si at 2.376", "bader_charge_e": -0.01}, "neighbours_ang": "3 Si at 1.841", "move_off_the_site_ang": 0.63, "bader_charge_e": -2.27, "moment_muB": 0.06, "segregation_on_the_coarser_mesh_eV": -0.023}}, {"height_ang": -4.34, "segregation_energy_eV": {"r2SCAN": -0.027, "HSE06": -0.041}, "r2SCAN": {"without_the_guest": {"stacking": "hexagonal", "neighbours_ang": "3 Si at 2.359, 1 Si at 2.376", "bader_charge_e": -0.01}, "neighbours_ang": "1 Si at 1.837, 2 Si at 1.843", "move_off_the_site_ang": 0.63, "bader_charge_e": -2.27, "moment_muB": 0.05, "segregation_on_the_coarser_mesh_eV": -0.027}}, {"height_ang": -5.13, "segregation_energy_eV": {"r2SCAN": -0.013}, "r2SCAN": {"without_the_guest": {"stacking": "cubic", "neighbours_ang": "4 Si at 2.358", "bader_charge_e": 0.01}, "neighbours_ang": "3 Si at 1.845", "move_off_the_site_ang": 0.56, "bader_charge_e": -2.26, "moment_muB": 0.06, "segregation_on_the_coarser_mesh_eV": -0.013}}, {"height_ang": -13.77, "segregation_energy_eV": {"r2SCAN": 0.001}, "r2SCAN": {"without_the_guest": {"stacking": "cubic", "neighbours_ang": "4 Si at 2.357", "bader_charge_e": 0.0}, "neighbours_ang": "3 Si at 1.844", "move_off_the_site_ang": 0.58, "bader_charge_e": -2.26, "moment_muB": 0.06, "segregation_on_the_coarser_mesh_eV": 0.001}}, {"height_ang": 14.56, "role": "the reference", "stands_at_eV": 0.0, "r2SCAN": {"without_the_guest": {"stacking": "cubic", "neighbours_ang": "4 Si at 2.357", "bader_charge_e": 0.0}, "neighbours_ang": "3 Si at 1.844", "move_off_the_site_ang": 0.57, "bader_charge_e": -2.26, "moment_muB": 0.06}}], "relaxation_volume_at_the_reference_from_the_cell's_pressure_r2SCAN_ang3": -18.6, "clean_fault_r2SCAN": {"energy_mJ_per_m2": 41.8, "expansion_along_the_normal_ang": 0.036, "volume_for_each_site_ang3": 20.2}, "perfect_crystal_r2SCAN": {"space_group": "Fd-3m (227)", "unstrained_cell_to_which_the_indices_refer": {"a_ang": 5.444, "b_ang": 5.444, "c_ang": 5.444, "alpha": 90.0, "beta": 90.0, "gamma": 90.0}, "bulk_modulus_at_fixed_shape_and_sites_GPa": 97, "unstrained_gap_eV": 0.77}, "structures_r2SCAN": {"about": "The atoms are those nearest the guest, in Å from it, with z along the fault's normal.", "cell_ang": [[11.55, -6.668, 0.0], [0.0, 13.336, 0.0], [0.0, 0.0, 31.47]], "at_a_height_of_-1.18_ang": ["N 0.000 0.000 0.000", "Si -0.311 -0.180 1.809", "Si 1.258 -1.106 -0.776", "Si -0.329 1.642 -0.776", "Si -2.556 -1.475 -1.050", "Si 1.478 3.047 -0.163", "Si 3.377 -0.244 -0.163", "Si 1.500 0.866 2.924", "Si -0.427 -2.388 2.807", "Si -2.282 0.824 2.807", "Si 1.383 -3.459 -0.171", "Si -2.304 2.927 -0.171", "Si 1.383 -1.324 -3.206", "Si -0.455 1.860 -3.206", "Si 3.416 1.972 -0.950", "Si 1.513 3.096 2.179", "Si 3.438 -0.238 2.179", "Si -0.498 -0.288 -4.144"], "at_the_reference": ["N 0.000 0.000 0.000", "Si 0.322 0.186 1.804", "Si 0.342 -1.636 -0.782", "Si -1.247 1.114 -0.782", "Si 2.557 1.476 -1.040", "Si -1.464 -3.040 -0.172", "Si -3.365 0.252 -0.172", "Si -1.486 -0.858 2.918", "Si 2.295 -0.816 2.801", "Si 0.441 2.395 2.801", "Si -1.355 1.326 -3.195", "Si 0.471 -1.837 -3.195", "Si 2.317 -2.922 -0.176", "Si -1.372 3.468 -0.176", "Si -3.398 -1.962 -0.962", "Si -1.498 -3.088 2.176", "Si -3.423 0.247 2.176"]}, "run_times": ["r²SCAN relaxation of the perfect crystal, in the DFT code (2 atoms): 6 s on 8 vCPUs (AMD EPYC).", "r²SCAN relaxation of a fault, with single points of it and of the perfect crystal, in the DFT code (20 atoms): 30 s on 16 vCPUs (AMD EPYC).", "a search of a guest's sites and forms on the learned potential PET-MAD (240 atoms): 151 s on 16 vCPUs (AMD EPYC).", "r²SCAN runs of the wide cell without a guest, in the DFT code, 2 runs (240 atoms): 74 to 132 s each on 16 vCPUs (AMD EPYC).", "r²SCAN relaxation and single point of a guest at one site, in the DFT code, 40 runs (240 atoms): 151 to 264 s each on one H100.", "r²SCAN relaxation and single point of a guest at one site, in the DFT code, in which at least one calculation stopped for want of memory, 2 runs (240 atoms): 5,046 to 5,651 s each on 16 vCPUs (AMD EPYC 9755).", "HSE06 single points on r²SCAN's structures, in the DFT code (240 atoms): 122 s on one H100.", "PBEsol search for the perfect crystal's volume, in the DFT code (2 atoms): 4 s on 8 vCPUs (AMD EPYC).", "PBEsol single points on r²SCAN's structures, in the DFT code, 4 runs (240 atoms): 34 to 50 s each on one H100."]}